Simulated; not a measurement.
{"series": "Diffusion of Ni along grain boundaries of Ag (fcc)", "what_changes": "the boundary", "about": "These values are gathered from the members' own records, and the series may have further members that aren't given here. A pair of members is compared in the methods that have both. The methods disagree on it if two put it in opposite orders, each by more than any stated margin, and it's otherwise too close to tell if one is within that margin. Signs are counted likewise. A percentage is null where the mean size is within the margin. Agreement between methods doesn't show that they're right.", "quantities": [{"quantity": "activation energy in the easiest direction, in eV", "methods_and_checks": ["r²SCAN forms and saddles in the DFT code, from a learned potential's search, with the other methods as single points on those structures, scaled to their own lattices. They're at 0 K, with one defect in a small periodic cell. Each activation energy counts from the lowest state in its own cell, so a boundary that binds the mover can have a higher one than the crystal and still carry more. H, B, C, N and O were made to travel only as interstitials. This sort missed its lab check, of activation energies in metals. Differences between guests in one metal were off by 0.41 eV, or 148% of their measured size. Differences between metals' self-diffusion were off by 0.50 eV, or 54% of their measured size. Most guests' measurements are of the triple product, which includes segregation, and were compared with the route's top over the guest in the perfect crystal. The median of three of our higher-energy boundaries stood for a polycrystal. Each was taken in its easiest direction, though a real polycrystal needs the harder ones too."], "members": [{"member": "Σ9 (221)[1-10] symmetric tilt boundary", "note": "For Ni in place of Ag, with one Ag vacancy, at the boundary: in this narrow cell it can travel through its periodic image, by a closed row of displaced atoms or by leaving a part of itself behind, which is no lone defect's route. Such forms, and the hops whose proposed paths do so, were set aside. ", "r²SCAN": 0.71, "PBEsol": 0.85, "RPBE": 0.64}, {"member": "Σ5 (310)[001] symmetric tilt boundary", "r²SCAN": 0.66, "PBEsol": 0.72, "RPBE": 0.6}, {"member": "Σ5 (210)[001] symmetric tilt boundary", "note": "For Ni in place of Ag, with one Ag vacancy, at the boundary: in its lowest form the two sides have sheared by 0.4 Å, which one defect couldn't do to a wide boundary, so its energy depends on the cell's coverage. For Ni as an interstitial, or on a site beside an interstitial Ag atom, at the boundary: in this narrow cell it can travel through its periodic image, by a closed row of displaced atoms or by leaving a part of itself behind, which is no lone defect's route. Such forms, and the hops whose proposed paths do so, were set aside. For Ni as an interstitial, or on a site beside an interstitial Ag atom, at the boundary: its highest hop along [1-20] moves 3 atoms at once, by 6.3 Å in all, in a cell only 8.2 Å wide, so its barrier may depend on that width.", "r²SCAN": 0.94, "PBEsol": 1.06, "RPBE": 0.79}], "agreement": {"margin": 0.05, "all methods": {"on_each_member's_sign": {"agree": 3, "disagree": 0}, "on_each_pair's_order": {"agree": 2, "disagree": 0, "too_close_to_tell": 1}}, "PBEsol against r²SCAN": {"on_each_member's_sign": {"agree": 3, "disagree": 0}, "on_each_pair's_order": {"agree": 2, "disagree": 0, "too_close_to_tell": 1}, "mean_difference": 0.107, "mean_absolute_difference_as_percent_of_the_mean_size": 13.9, "mean_absolute_difference_in_changes_between_members_as_percent_of_their_mean_size": 28.6}, "RPBE against r²SCAN": {"on_each_member's_sign": {"agree": 3, "disagree": 0}, "on_each_pair's_order": {"agree": 2, "disagree": 0, "too_close_to_tell": 1}, "mean_difference": -0.0933, "mean_absolute_difference_as_percent_of_the_mean_size": 12.1, "mean_absolute_difference_in_changes_between_members_as_percent_of_their_mean_size": 32.1}}}, {"quantity": "segregation energy of the lowest state, in eV (negative where it's bound)", "methods_and_checks": ["r²SCAN forms and saddles in the DFT code, from a learned potential's search, with the other methods as single points on those structures, scaled to their own lattices. They're at 0 K, with one defect in a small periodic cell. Each activation energy counts from the lowest state in its own cell, so a boundary that binds the mover can have a higher one than the crystal and still carry more. H, B, C, N and O were made to travel only as interstitials. This sort missed its lab check, of activation energies in metals. Differences between guests in one metal were off by 0.41 eV, or 148% of their measured size. Differences between metals' self-diffusion were off by 0.50 eV, or 54% of their measured size. Most guests' measurements are of the triple product, which includes segregation, and were compared with the route's top over the guest in the perfect crystal. The median of three of our higher-energy boundaries stood for a polycrystal. Each was taken in its easiest direction, though a real polycrystal needs the harder ones too."], "members": [{"member": "Σ9 (221)[1-10] symmetric tilt boundary", "note": "For Ni in place of Ag, with one Ag vacancy, at the boundary: in this narrow cell it can travel through its periodic image, by a closed row of displaced atoms or by leaving a part of itself behind, which is no lone defect's route. Such forms, and the hops whose proposed paths do so, were set aside. ", "r²SCAN": -0.05, "PBEsol": -0.05, "RPBE": -0.04}, {"member": "Σ5 (310)[001] symmetric tilt boundary", "r²SCAN": -0.31, "PBEsol": -0.28, "RPBE": -0.26}, {"member": "Σ5 (210)[001] symmetric tilt boundary", "note": "For Ni in place of Ag, with one Ag vacancy, at the boundary: in its lowest form the two sides have sheared by 0.4 Å, which one defect couldn't do to a wide boundary, so its energy depends on the cell's coverage. For Ni as an interstitial, or on a site beside an interstitial Ag atom, at the boundary: in this narrow cell it can travel through its periodic image, by a closed row of displaced atoms or by leaving a part of itself behind, which is no lone defect's route. Such forms, and the hops whose proposed paths do so, were set aside. For Ni as an interstitial, or on a site beside an interstitial Ag atom, at the boundary: its highest hop along [1-20] moves 3 atoms at once, by 6.3 Å in all, in a cell only 8.2 Å wide, so its barrier may depend on that width.", "r²SCAN": -0.29, "PBEsol": -0.29, "RPBE": -0.26}], "agreement": {"margin": 0.05, "all methods": {"on_each_member's_sign": {"agree": 2, "disagree": 0, "too_close_to_tell": 1}, "on_each_pair's_order": {"agree": 2, "disagree": 0, "too_close_to_tell": 1}}, "PBEsol against r²SCAN": {"on_each_member's_sign": {"agree": 2, "disagree": 0, "too_close_to_tell": 1}, "on_each_pair's_order": {"agree": 2, "disagree": 0, "too_close_to_tell": 1}, "mean_difference": 0.01, "mean_absolute_difference_as_percent_of_the_mean_size": 4.6, "mean_absolute_difference_in_changes_between_members_as_percent_of_their_mean_size": 11.5}, "RPBE against r²SCAN": {"on_each_member's_sign": {"agree": 2, "disagree": 0, "too_close_to_tell": 1}, "on_each_pair's_order": {"agree": 2, "disagree": 0, "too_close_to_tell": 1}, "mean_difference": 0.03, "mean_absolute_difference_as_percent_of_the_mean_size": 13.8, "mean_absolute_difference_in_changes_between_members_as_percent_of_their_mean_size": 15.4}}}, {"quantity": "activation energy in the easiest direction less the perfect crystal's, in eV", "methods_and_checks": ["r²SCAN forms and saddles in the DFT code, from a learned potential's search, with the other methods as single points on those structures, scaled to their own lattices. They're at 0 K, with one defect in a small periodic cell. Each activation energy counts from the lowest state in its own cell, so a boundary that binds the mover can have a higher one than the crystal and still carry more. H, B, C, N and O were made to travel only as interstitials. This sort missed its lab check, of activation energies in metals. Differences between guests in one metal were off by 0.41 eV, or 148% of their measured size. Differences between metals' self-diffusion were off by 0.50 eV, or 54% of their measured size. Most guests' measurements are of the triple product, which includes segregation, and were compared with the route's top over the guest in the perfect crystal. The median of three of our higher-energy boundaries stood for a polycrystal. Each was taken in its easiest direction, though a real polycrystal needs the harder ones too."], "members": [{"member": "Σ9 (221)[1-10] symmetric tilt boundary", "note": "For Ni in place of Ag, with one Ag vacancy, at the boundary: in this narrow cell it can travel through its periodic image, by a closed row of displaced atoms or by leaving a part of itself behind, which is no lone defect's route. Such forms, and the hops whose proposed paths do so, were set aside. ", "r²SCAN": -0.93, "PBEsol": -1.15, "RPBE": -0.82}, {"member": "Σ5 (310)[001] symmetric tilt boundary", "r²SCAN": -0.98, "PBEsol": -1.28, "RPBE": -0.86}, {"member": "Σ5 (210)[001] symmetric tilt boundary", "note": "For Ni in place of Ag, with one Ag vacancy, at the boundary: in its lowest form the two sides have sheared by 0.4 Å, which one defect couldn't do to a wide boundary, so its energy depends on the cell's coverage. For Ni as an interstitial, or on a site beside an interstitial Ag atom, at the boundary: in this narrow cell it can travel through its periodic image, by a closed row of displaced atoms or by leaving a part of itself behind, which is no lone defect's route. Such forms, and the hops whose proposed paths do so, were set aside. For Ni as an interstitial, or on a site beside an interstitial Ag atom, at the boundary: its highest hop along [1-20] moves 3 atoms at once, by 6.3 Å in all, in a cell only 8.2 Å wide, so its barrier may depend on that width.", "r²SCAN": -0.7, "PBEsol": -0.94, "RPBE": -0.67}], "agreement": {"margin": 0.05, "all methods": {"on_each_member's_sign": {"agree": 3, "disagree": 0}, "on_each_pair's_order": {"agree": 2, "disagree": 0, "too_close_to_tell": 1}}, "PBEsol against r²SCAN": {"on_each_member's_sign": {"agree": 3, "disagree": 0}, "on_each_pair's_order": {"agree": 2, "disagree": 0, "too_close_to_tell": 1}, "mean_difference": -0.253, "mean_absolute_difference_as_percent_of_the_mean_size": 29.1, "mean_absolute_difference_in_changes_between_members_as_percent_of_their_mean_size": 28.6}, "RPBE against r²SCAN": {"on_each_member's_sign": {"agree": 3, "disagree": 0}, "on_each_pair's_order": {"agree": 2, "disagree": 0, "too_close_to_tell": 1}, "mean_difference": 0.0867, "mean_absolute_difference_as_percent_of_the_mean_size": 10.0, "mean_absolute_difference_in_changes_between_members_as_percent_of_their_mean_size": 32.1}}}, {"quantity": "activation energy of that mover's dilute flux in the easiest direction less the perfect crystal's, in eV (with the segregation energy counted)", "methods_and_checks": ["r²SCAN forms and saddles in the DFT code, from a learned potential's search, with the other methods as single points on those structures, scaled to their own lattices. They're at 0 K, with one defect in a small periodic cell. Each activation energy counts from the lowest state in its own cell, so a boundary that binds the mover can have a higher one than the crystal and still carry more. H, B, C, N and O were made to travel only as interstitials. This sort missed its lab check, of activation energies in metals. Differences between guests in one metal were off by 0.41 eV, or 148% of their measured size. Differences between metals' self-diffusion were off by 0.50 eV, or 54% of their measured size. Most guests' measurements are of the triple product, which includes segregation, and were compared with the route's top over the guest in the perfect crystal. The median of three of our higher-energy boundaries stood for a polycrystal. Each was taken in its easiest direction, though a real polycrystal needs the harder ones too."], "members": [{"member": "Σ9 (221)[1-10] symmetric tilt boundary", "note": "For Ni in place of Ag, with one Ag vacancy, at the boundary: in this narrow cell it can travel through its periodic image, by a closed row of displaced atoms or by leaving a part of itself behind, which is no lone defect's route. Such forms, and the hops whose proposed paths do so, were set aside. ", "r²SCAN": -0.99, "PBEsol": -1.2, "RPBE": -0.85}, {"member": "Σ5 (310)[001] symmetric tilt boundary", "r²SCAN": -1.28, "PBEsol": -1.55, "RPBE": -1.11}, {"member": "Σ5 (210)[001] symmetric tilt boundary", "note": "For Ni in place of Ag, with one Ag vacancy, at the boundary: in its lowest form the two sides have sheared by 0.4 Å, which one defect couldn't do to a wide boundary, so its energy depends on the cell's coverage. For Ni as an interstitial, or on a site beside an interstitial Ag atom, at the boundary: in this narrow cell it can travel through its periodic image, by a closed row of displaced atoms or by leaving a part of itself behind, which is no lone defect's route. Such forms, and the hops whose proposed paths do so, were set aside. For Ni as an interstitial, or on a site beside an interstitial Ag atom, at the boundary: its highest hop along [1-20] moves 3 atoms at once, by 6.3 Å in all, in a cell only 8.2 Å wide, so its barrier may depend on that width.", "r²SCAN": -0.99, "PBEsol": -1.23, "RPBE": -0.93}], "agreement": {"margin": 0.05, "all methods": {"on_each_member's_sign": {"agree": 3, "disagree": 0}, "on_each_pair's_order": {"agree": 2, "disagree": 0, "too_close_to_tell": 1}}, "PBEsol against r²SCAN": {"on_each_member's_sign": {"agree": 3, "disagree": 0}, "on_each_pair's_order": {"agree": 2, "disagree": 0, "too_close_to_tell": 1}, "mean_difference": -0.24, "mean_absolute_difference_as_percent_of_the_mean_size": 22.1, "mean_absolute_difference_in_changes_between_members_as_percent_of_their_mean_size": 20.7}, "RPBE against r²SCAN": {"on_each_member's_sign": {"agree": 3, "disagree": 0}, "on_each_pair's_order": {"agree": 2, "disagree": 0, "too_close_to_tell": 1}, "mean_difference": 0.123, "mean_absolute_difference_as_percent_of_the_mean_size": 11.3, "mean_absolute_difference_in_changes_between_members_as_percent_of_their_mean_size": 37.9}}}]}